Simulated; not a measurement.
{"material": "Fm-3m Al(110) on Pnma Ca₃AsN(100)", "family": "metals on semiconductors and insulators", "design": {"substrate": "Ca3AsN", "film": "Al", "fit": 1}, "method": "One abrupt interface between two stoichiometric slabs in vacuum, at 0 K, with the film strained to the substrate. Indices are on the axes of each space group's standard setting. Each crystal was relaxed beforehand in r²SCAN+rVV10 in VASP. The learned potential PET-MAD ranked its faces and endings, and with D3 chose the arrangement, and but for magnetic metals and some other magnets set the film's thinning and inner displacements and each slab's far face, which DFT holds as they are. r²SCAN+rVV10 in our DFT code (PAW, 480 eV, dipole correction) relaxed up to 6 Å on each side of the interface, and the same atoms of each slab alone, for up to three pairs of endings. The values are those of the pair with the highest work of separation less the cost of its two cuts, which is the potential's less what the bare slabs gain in DFT. Band edges are those of the unstrained bulk crystals in HSE06, plus any spin–orbit shift from r²SCAN in VASP, lined up by the atoms' potentials in each slab's middle, and followed to the interface along any field there.", "check_against_measurements": {"summary": "The barriers were compared with published measurements on 249 pairs, whatever face was measured and with a pair's two barriers related by its measured gap, and were 0.45 eV off for electrons and 0.53 for holes (root mean square), with the largest misses on wide gaps. Their differences between two substrates under one metal beat predicting none, though for electrons only narrowly without the gaps of over 5 eV, but those between two metals on one substrate didn't: they were 0.44 eV off against 0.38, though 70% of those measured at 0.2 eV or more had the right sign. The works were compared with those of 62 pairs, mostly from liquid drops on ceramics or glass and then raised by 28% (the median by which the solid metals' calculated surface energies exceed their liquids' measured surface tensions), and were 0.76 J/m² too high on average, most of all on nitrides, SiC and diamond, and their differences were worse than predicting none (1.04 against 0.54 J/m²). The dipole is unchecked. Where two metals' barriers were calculated to differ by 0.65 eV or more, the measured difference was typically a third of that, so a ranking of metals is the calculation's, and may not hold in real contacts. The 25 electron barriers that were calculated at 0.6 eV or less, with 1.5 eV or more for holes, were 0.5 eV too low on average. About a fifth of the library was added after this comparison: most of its magnets, ordered alloys and semimetals, every crystal of over 24 atoms, and those with Pr, Nd or a noble gas. Eleven electron barriers with those metals, seven of them Cr's, were then 0.77 eV off, or 0.43 without Cr on BN, which was 2.2 eV too low. Three more were stopped unfinished.", "properties": {"electron barrier": {"bar": "missed, with an error in a change of substrate of 0.63 eV, against a bar of 0.40 and 1.31 for predicting no change", "least_change_taken_as_resolved": "0.65 eV"}, "hole barrier": {"bar": "missed, with an error in a change of substrate of 0.80 eV, against a bar of 0.40 and 1.71 for predicting no change", "least_change_taken_as_resolved": "0.8 eV"}}, "failed": {"a barrier's change between two metals on one substrate": "an error of 0.44 eV, against a bar of 0.40 and 0.38 for predicting no change", "work of separation": "an error in a change of 1.04 J/m², against a bar of 0.45 and 0.54 for predicting no change"}}, "known_limit": "Against measurements of liquid metals on crystals with a gap, this method's works of separation did worse than predicting no change. They are those of ideal, clean faces, and can be many times the measured ones, above all on diamond, SiC and nitrides.", "warnings": ["Nothing tests how far the two crystals would react in time, or whether this interface could be grown. Other faces, endings or oxygen contents can give very different values."], "caution": "Some of these results are doubtful; see the notes after them.", "substrate": {"formula": "Ca3AsN", "space_group": "Pnma", "lattice_lengths_A": [6.69, 9.496, 6.699], "face": "(100)", "cells_in_the_ending": 1, "outer_planes_before_relaxing": "Ca, Ca at 0.4 Å, Ca₂As₂N₂ at 1.9 Å (the cut goes through a plane of Ca₂, and leaves it partly filled, with Ca)", "on_the_relaxed_bare_face": "each element's outermost atom lies at a depth of 0.0 Å for Ca, 1.1 Å for N and 1.4 Å for As", "hse06_gap_eV": 1.63, "r2scan_rvv10_gap_without_spin_orbit_coupling_eV": 1.2, "spin_orbit_coupling_included": true, "bare_ionisation_energy_eV": 2.24, "bare_electron_affinity_eV": 0.61}, "film": {"formula": "Al", "space_group": "Fm-3m", "lattice_lengths_A": [3.978, 3.978, 3.978], "face": "(110)", "cells_in_the_ending": 1, "outer_planes_before_relaxing": "Al, Al at 1.4 Å, Al at 2.8 Å", "note": "The lattice lengths are the unstrained crystal's, and the bare levels the strained film's.", "bare_work_function_eV": 3.99}, "fit": "6 cells of Al(110) on 1 of Ca₃AsN(100), with [1-1-1] along [001], in 63.6 Å² and 124 atoms; the film is strained by −2.5% and −2.8% in the plane and +2.9% along its normal", "values": {"electron_barrier_eV": 0.66, "hole_barrier_eV": 0.97, "work_of_separation_J_per_m2": 1.62, "shortest_distance_across_A": 1.87, "interface_dipole_eV": 2.72}, "standard_errors": {"work_of_separation_J_per_m2": 0.04, "electron_barrier_eV": 0.05, "hole_barrier_eV": 0.05, "interface_dipole_eV": 0.04}, "definitions": {"electron_barrier_eV": "The substrate's conduction edge less the Fermi level.", "hole_barrier_eV": "The Fermi level less the substrate's valence edge.", "work_of_separation_J_per_m2": "The energy to part the interface into two relaxed slabs, with the film still strained.", "shortest_distance_across_A": "The shortest distance between an atom of the substrate and one of the film.", "interface_dipole_eV": "How far joining raises the film's levels against the substrate's, from where a common vacuum level puts them.", "standard_errors": "Rough allowances for tied endings, a field in a slab, charge in r²SCAN's bands or a semimetal's gap on the k-mesh. They aren't statistical, and leave out the method's own error."}, "search": ["the learned potential PET-MAD, with D3's dispersion, relaxed 30 placings of 2 pairs of endings, and has a work of separation of 1.75 J/m² for this one", "Ca₃AsN ends, before relaxing and in one cell of its face, in Ca, Ca at 0.4 Å, Ca₂As₂N₂ at 1.9 Å (the cut goes through a plane of Ca₂, and leaves it partly filled, with Ca)"], "other_endings": ["in the same DFT with Ca₃AsN ending in Ca₂, Ca₂As₂N₂ at 1.5 Å, Ca₂ at 2.9 Å, which ranks 0.01 J/m² behind: electron barrier 0.76 eV, hole barrier 0.87 eV, dipole +2.63 eV and work of separation 1.54 J/m², with a bare ionisation energy of 2.23 eV for Ca₃AsN and Al–N nearest across (its joined cell's furthest atom, of Al, moved 1.85 Å; less sure, for a field in a slab and a rearranged joined cell)", "another pair of endings ties with the first, in this ranking or in the potential's alone, so its values could have come first"], "bonding": "shortest distance across 1.87 Å (Al–N, the film's atom first); contacts within 1.17 times their covalent radii and 0.7 Å of both atoms' shortest: Al–N 3.1 per nm² at 1.87–1.88 Å, Al–As 1.6 per nm² at 2.56 Å, Al–Ca 18.9 per nm² at 2.91–3.39 Å", "structure": {"cell_A": [[6.699, 0.0, 0.0], [0.0, 9.496, 0.0], [0.0, 0.0, 50.4]], "symbols": "Ca Ca As Ca N N Ca As Ca Ca Ca Ca As Ca N N Ca As Ca Ca Ca Ca As Ca N N Ca As Ca Ca Ca Ca As Ca N N Ca As Ca Ca Ca Ca As Ca N N Ca As Ca Ca Ca Ca As Ca N N Ca As Ca Ca Ca Ca As Ca N N Ca As Ca Ca Al Al Al Al Al Al Al Al Al Al Al Al Al Al Al Al Al Al Al Al Al Al Al Al Al Al Al Al Al Al Al Al Al Al Al Al Al Al Al Al Al Al Al Al Al Al Al Al Al Al Al Al Al Al", "substrate_atoms": 70, "positions_from_the_learned_potential_A": [[5.58, 0.0, 7.3], [1.18, 4.77, 7.39], [0.07, 2.32, 8.71], [3.47, 7.12, 8.51], [3.09, 4.74, 8.51], [3.67, 9.48, 8.44], [3.21, 2.33, 8.48], [0.0, 7.12, 8.73], [5.18, 4.61, 9.9], [4.99, 0.15, 10.31], [1.87, 4.86, 10.49], [1.65, 9.38, 10.11], [3.35, 2.38, 11.8], [6.5, 7.11, 11.85], [6.66, 4.75, 11.89], [0.01, 9.49, 11.9], [0.23, 2.37, 11.89], [3.33, 7.18, 11.92], [4.82, 4.58, 13.33], [4.82, 0.17, 13.33], [1.48, 4.92, 13.73], [1.48, 9.33, 13.73], [6.69, 2.37, 15.12], [3.58, 7.12, 15.18], [3.35, 4.75, 15.21], [3.35, 0.0, 15.21], [3.12, 2.37, 15.24], [0.01, 7.12, 15.29], [5.22, 4.58, 16.68], [5.22, 0.17, 16.68], [1.87, 4.92, 17.08], [1.87, 9.33, 17.08], [3.36, 2.37, 18.47], [6.47, 7.12, 18.52], [0.0, 4.75, 18.55], [0.0, 0.0, 18.55], [0.23, 2.37, 18.58], [3.34, 7.12, 18.64], [4.82, 4.58, 20.02], [4.82, 0.17, 20.02], [1.48, 4.92, 20.42], [1.48, 9.33, 20.42], [6.69, 2.37, 21.81], [3.58, 7.12, 21.87], [3.35, 4.75, 21.9], [3.35, 0.0, 21.9], [3.12, 2.37, 21.93], [0.01, 7.12, 21.98], [5.22, 4.58, 23.37], [5.22, 0.17, 23.37], [1.87, 4.92, 23.77], [1.87, 9.33, 23.77], [3.38, 2.34, 25.2], [6.41, 7.13, 25.13], [0.0, 4.77, 25.23], [0.02, 9.48, 25.2], [0.22, 2.39, 25.16], [3.33, 7.11, 25.37], [4.9, 4.63, 26.76], [5.03, 0.17, 26.9], [1.47, 5.01, 27.13], [1.69, 9.27, 26.84], [0.0, 2.32, 28.05], [3.73, 7.17, 28.89], [3.42, 4.7, 28.76], [3.18, 0.08, 28.81], [2.91, 2.4, 28.41], [6.58, 7.25, 28.2], [5.43, 3.81, 30.09], [0.84, 0.01, 29.86], [4.02, 9.28, 43.1], [6.26, 8.49, 41.71], [6.26, 6.12, 40.23], [6.26, 8.49, 38.81], [4.03, 9.28, 37.35], [6.26, 8.5, 35.87], [4.16, 9.14, 34.12], [6.42, 8.18, 32.68], [3.76, 0.3, 30.58], [4.02, 4.53, 43.1], [6.26, 3.74, 41.71], [6.26, 1.37, 40.23], [6.26, 3.75, 38.81], [4.03, 4.54, 37.35], [6.24, 3.75, 35.92], [4.02, 4.61, 34.52], [6.22, 3.8, 33.1], [2.45, 4.86, 30.35], [6.26, 1.37, 43.1], [1.79, 0.58, 41.71], [1.79, 7.7, 40.23], [1.79, 0.58, 38.81], [6.26, 1.37, 37.35], [1.84, 0.54, 35.86], [6.25, 1.34, 34.56], [1.81, 0.5, 32.99], [5.93, 1.23, 31.96], [6.26, 6.12, 43.1], [1.79, 5.32, 41.71], [1.79, 2.95, 40.23], [1.79, 5.33, 38.81], [6.26, 6.12, 37.35], [1.78, 5.34, 35.91], [6.25, 6.16, 34.47], [1.88, 5.28, 33.05], [4.7, 6.02, 32.18], [1.79, 2.95, 43.1], [4.02, 2.16, 41.71], [4.03, 9.28, 40.23], [4.03, 2.16, 38.81], [1.79, 2.95, 37.35], [4.01, 2.13, 35.88], [1.75, 2.94, 34.5], [3.89, 2.3, 33.09], [1.6, 2.74, 31.61], [1.79, 7.7, 43.1], [4.02, 6.91, 41.71], [4.03, 4.54, 40.23], [4.03, 6.91, 38.81], [1.79, 7.7, 37.35], [4.03, 6.96, 35.92], [1.85, 7.68, 34.46], [2.55, 7.63, 31.84], [0.33, 6.47, 30.6]], "relaxed_positions_A": [[5.58, 0.0, 7.3], [1.18, 4.77, 7.39], [0.07, 2.32, 8.71], [3.47, 7.12, 8.51], [3.09, 4.74, 8.51], [3.67, 9.48, 8.44], [3.21, 2.33, 8.48], [0.0, 7.12, 8.73], [5.18, 4.61, 9.9], [4.99, 0.15, 10.31], [1.87, 4.86, 10.49], [1.65, 9.38, 10.11], [3.35, 2.38, 11.8], [6.5, 7.11, 11.85], [6.66, 4.75, 11.89], [0.01, 9.49, 11.9], [0.23, 2.37, 11.89], [3.33, 7.18, 11.92], [4.82, 4.58, 13.33], [4.82, 0.17, 13.33], [1.48, 4.92, 13.73], [1.48, 9.33, 13.73], [6.69, 2.37, 15.12], [3.58, 7.12, 15.18], [3.35, 4.75, 15.21], [3.35, 0.0, 15.21], [3.12, 2.37, 15.24], [0.01, 7.12, 15.29], [5.22, 4.58, 16.68], [5.22, 0.17, 16.68], [1.87, 4.92, 17.08], [1.87, 9.33, 17.08], [3.36, 2.37, 18.47], [6.47, 7.12, 18.52], [0.0, 4.75, 18.55], [0.0, 0.0, 18.55], [0.23, 2.37, 18.58], [3.34, 7.12, 18.64], [4.82, 4.58, 20.02], [4.82, 0.17, 20.02], [1.48, 4.92, 20.42], [1.48, 9.33, 20.42], [6.69, 2.37, 21.81], [3.58, 7.12, 21.87], [3.35, 4.75, 21.9], [3.35, 0.0, 21.9], [3.12, 2.37, 21.93], [0.01, 7.12, 21.98], [5.22, 4.58, 23.37], [5.22, 0.17, 23.37], [1.87, 4.92, 23.77], [1.87, 9.33, 23.77], [3.37, 2.34, 25.2], [6.43, 7.13, 25.14], [0.01, 4.77, 25.23], [0.03, 9.48, 25.2], [0.23, 2.39, 25.17], [3.34, 7.12, 25.36], [4.91, 4.63, 26.77], [5.05, 0.17, 26.9], [1.48, 5.0, 27.13], [1.69, 9.28, 26.86], [0.02, 2.33, 28.06], [3.74, 7.18, 28.89], [3.44, 4.7, 28.77], [3.19, 0.09, 28.85], [2.93, 2.4, 28.43], [6.61, 7.24, 28.22], [5.46, 3.81, 30.11], [0.85, 0.02, 29.88], [3.97, 9.28, 43.19], [6.21, 8.49, 41.79], [6.21, 6.12, 40.32], [6.21, 8.49, 38.9], [3.98, 9.28, 37.43], [6.22, 8.5, 35.95], [4.14, 9.1, 34.13], [6.39, 8.16, 32.66], [3.74, 0.31, 30.63], [3.97, 4.53, 43.19], [6.21, 3.74, 41.79], [6.21, 1.37, 40.32], [6.21, 3.75, 38.9], [3.98, 4.54, 37.43], [6.2, 3.75, 35.98], [3.97, 4.6, 34.54], [6.18, 3.78, 33.16], [2.52, 4.89, 30.38], [6.21, 1.37, 43.19], [1.74, 0.58, 41.79], [1.74, 7.7, 40.32], [1.74, 0.58, 38.9], [6.21, 1.37, 37.43], [1.79, 0.53, 35.94], [6.21, 1.33, 34.6], [1.78, 0.49, 33.0], [5.96, 1.23, 31.98], [6.21, 6.12, 43.19], [1.74, 5.32, 41.79], [1.74, 2.95, 40.32], [1.74, 5.33, 38.9], [6.21, 6.12, 37.43], [1.74, 5.33, 35.97], [6.19, 6.16, 34.51], [1.78, 5.29, 33.06], [4.69, 6.0, 32.19], [1.74, 2.95, 43.19], [3.98, 2.16, 41.79], [3.98, 9.28, 40.32], [3.98, 2.16, 38.9], [1.74, 2.95, 37.43], [3.97, 2.12, 35.94], [1.72, 2.93, 34.52], [3.88, 2.24, 33.1], [1.6, 2.76, 31.64], [1.74, 7.7, 43.19], [3.98, 6.91, 41.79], [3.98, 4.54, 40.32], [3.98, 6.91, 38.9], [1.74, 7.7, 37.43], [3.98, 6.95, 35.98], [1.8, 7.67, 34.49], [2.54, 7.61, 31.86], [0.34, 6.47, 30.63]], "largest_force_eV_per_A": 0.016}, "notes_on_the_results": {"warnings": ["The slab of Ca₃AsN carries a field, by which its levels are put 0.15 eV lower at the interface than in its middle. The values are less sure for that.", "Ca₃AsN's bare levels, and so the dipole, are those of its partly filled plane, and may be far from a real surface's. So may the line-up, where the crystals hardly bond.", "The joined cell has rearranged, moving an atom of Al in Al by 2.1 Å, and another search could end elsewhere."]}, "run_times": ["structure search with the learned potential PET-MAD and D3 (124 atoms): 301 s on 16 vCPUs (AMD EPYC).", "r²SCAN+rVV10 potentials and edges of a bulk crystal in our DFT code (20 atoms): 7 s on 16 vCPUs (AMD EPYC).", "HSE06 band edges of a bulk crystal in our DFT code (20 atoms): 8 s on 60 vCPUs (AMD EPYC).", "r²SCAN+rVV10 relaxation of a slab in our DFT code, 5 runs (54 to 124 atoms): 25 to 668 s each on 16 vCPUs (Intel Xeon).", "r²SCAN+rVV10 single point of a slab in our DFT code, 5 runs (54 to 124 atoms): 44 to 644 s each on 16 vCPUs (Intel Xeon)."]}